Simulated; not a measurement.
{"formula": "Rb2TiSeS2", "space_group": "Cmcm", "property": "orbital make-up of the electronic states", "method": {"name": "r²SCAN+rVV10, with Löwdin's projections of the states", "program": "our DFT code", "known_error": "In our tests on 61 crystals, our DFT code and VASP agreed within 0.05 eV on a centre and 1 point on a share nine times in ten, but another choice of orbitals often changes a share by 10 to 60% of itself, and typically moves a centre by 0.1 eV, or by 0.3 for an early metal's d and 0.7 for a metal's p."}, "notes": ["Our DFT code projects the states on free atoms' orbitals, made orthogonal by Löwdin's method, and our own script averages over energy, so counts and shares are approximate.", "A shell's centre is the mean energy of the middle 80% of its filled states, over all its element's atoms, and its marks are the means around their 10% and 90% points. Its count includes its share of the bonds, so a formally empty shell has one too.", "Energies are from the valence-band top, and states are counted down to −17 eV. A shell may have gaps between its marks, so its centre is a mean and needn't be a level. Weight in a distant band can pull a mark far out, and the centre too.", "The shares of the highest filled and the lowest empty state are means over any states that are degenerate with them. Those within 0.3 eV can differ, since a flatter band nearby can outweigh that state.", "The rest of the states lies in shells that aren't named, such as most elements' outer s, or in no orbital, as between the atoms. Most metals' empty p shells aren't projected on, so their neighbours' counts and shares take in part of that weight.", "These states are calculated without spin–orbit coupling, which would split Rb 4p and Se 4p.", "The remaining notes are on the crystal's structure and ground state.", "The gap in r²SCAN+rVV10 is typically 20 to 30% too narrow, by our tests."], "caution": "The crystal's structure or ground state is in some doubt; see the notes after the results.", "values": {"filled_shells": {"Rb 4p": {"electrons_per_atom": 6.0, "centre_eV": -10.55, "lower_mark_eV": -11.0, "upper_mark_eV": -10.4}, "Ti 3d": {"electrons_per_atom": 2.6, "centre_eV": null, "lower_mark_eV": null, "upper_mark_eV": -1.0}, "Se 4p": {"electrons_per_atom": 4.9, "centre_eV": -1.32, "lower_mark_eV": -2.2, "upper_mark_eV": -0.5}, "S 3p": {"electrons_per_atom": 4.9, "centre_eV": -2.11, "lower_mark_eV": -3.5, "upper_mark_eV": -0.5}}, "shares_within_0.3_eV_of_the_valence_band_top_percent": {"S 3p": 72, "Se 4p": 19, "Ti 3d": 7, "the rest": 2}, "shares_within_0.3_eV_of_the_conduction_band_bottom_percent": {"Ti 3d": 82, "S 3p": 9, "Se 4p": 2, "the rest": 8}, "shares_of_the_highest_filled_state_percent": {"S 3p": 54, "Se 4p": 40, "Ti 3d": 4, "the rest": 2}, "shares_of_the_lowest_empty_state_percent": {"Ti 3d": 82, "S 3p": 6, "Se 4p": 2, "the rest": 10}}, "structure": {"cell": {"a": 11.843, "b": 8.968, "c": 6.497}, "sites": [["Rb", "8g", 0.1584, 0.1719, 0.25], ["Ti", "4c", 0, 0.5772, 0.25], ["Se", "4c", 0, 0.8401, 0.25], ["S", "8e", 0.3639, 0, 0]], "relaxed_in": "r²SCAN+rVV10", "starting_structure": "a guess, made by putting other elements into another crystal's structure, and relaxing or resizing it with learned potentials"}, "ground_state": {"method": "r²SCAN+rVV10", "program": "our DFT code", "energy_above_hull_meV_per_atom": 0, "magnetic_order": "none"}, "notes_on_the_results": {"notes": ["Part of Ti 3d lies far down, among the s bands, which pull its lower mark down to −6.5 eV, and can pull its centre too, which comes out at −2.23 eV, so neither is given as a value.", "The highest energy at which Rb 4p holds most of the states is −10.19 eV, and the next band begins 6.00 eV above that.", "The remaining notes are on the crystal's structure and ground state.", "Learned potentials relaxed some other structures of this formula and put them higher, and DFT didn't calculate them, so one may still be lower."]}, "run_times": {"this_property": ["Our DFT code, r²SCAN+rVV10 single point with density of states (12 atoms, 4×4×4 k-mesh, 576-point k-mesh for the density of states): 16 s on 16 vCPUs (AMD EPYC)."]}}